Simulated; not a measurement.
{"series": "Paramagnetic pairs with Be on a site of Ga in β-Ga₂O₃, at the charge -1", "what_changes": "its partner (a small v is a vacancy)", "about": "These values are gathered from the members' own records, and the series may have further members that aren't given here. A pair of members is compared in the methods that have both. The methods disagree on it if two put it in opposite orders, each by more than any stated margin, and it's otherwise too close to tell if one is within that margin. Signs are counted likewise. A percentage is null where the mean size is within the margin. Agreement between methods doesn't show that they're right.", "quantities": [{"quantity": "the principal hyperfine coupling of ⁶⁹Ga, for the shell and along the axis where it's largest in HSE06, in MHz", "methods_and_checks": ["These are calculated by DFT in VASP, in HSE06, a dielectric-dependent PBE0, r²SCAN and PBEsol, all at HSE06's static structure, with no spin–orbit coupling. Even in the hybrids, a small isotropic part can be off by tens of per cent or more for that reason, as each record's tests on radicals show. Each cell has one k-point. For the same spin density a coupling goes as 1/S. Against measured couplings, HSE06's median error in size was 7% for nuclei other than transition-metal guests' own, which passed our check, and 39% for those, which missed it: d³ and d⁵ ions were too small, and the d⁷ and d⁸ ions of Co, Ni and Cu too large."], "members": [{"member": "Be_Ga, S = 1/2", "note": "on site 1 of Ga's 2 kinds (4 O at a mean 1.84 Å in the crystal) and site 1 of Ga's 2 kinds (4 O at a mean 1.84 Å in the crystal)", "HSE06": -48.1, "DD-PBE0": -47.7, "r²SCAN": -49.8, "PBEsol": -52.7}, {"member": "Ca_Ga, S = 1/2", "note": "on site 1 of Ga's 2 kinds (4 O at a mean 1.84 Å in the crystal) and site 2 of Ga's 2 kinds (6 O at a mean 2.00 Å in the crystal)", "HSE06": -48.8, "DD-PBE0": -48.5, "r²SCAN": -49.4, "PBEsol": -47.4}, {"member": "Fe_Ga, S = 5/2", "note": "on site 1 of Ga's 2 kinds (4 O at a mean 1.84 Å in the crystal) and site 2 of Ga's 2 kinds (6 O at a mean 2.00 Å in the crystal)", "HSE06": 6.66, "DD-PBE0": 6.57, "r²SCAN": 8.17, "PBEsol": 11.7}, {"member": "Mg_Ga, S = 1/2", "note": "on site 1 of Ga's 2 kinds (4 O at a mean 1.84 Å in the crystal) and site 2 of Ga's 2 kinds (6 O at a mean 2.00 Å in the crystal)", "HSE06": -83.3, "DD-PBE0": -83.1, "r²SCAN": -83.9, "PBEsol": -71.5}, {"member": "Ti_Ga, S = 1/2", "note": "on site 1 of Ga's 2 kinds (4 O at a mean 1.84 Å in the crystal) and site 2 of Ga's 2 kinds (6 O at a mean 2.00 Å in the crystal); the PAW file's error in its metal's a is large. In PBEsol this coupling differs between the one k-point and a mesh by 29% of the larger.", "HSE06": 119.0, "DD-PBE0": 115.0, "r²SCAN": 213.0, "PBEsol": 297.0}, {"member": "Zn_Ga, S = 1/2", "note": "on site 1 of Ga's 2 kinds (4 O at a mean 1.84 Å in the crystal) and site 2 of Ga's 2 kinds (6 O at a mean 2.00 Å in the crystal)", "HSE06": -54.6, "DD-PBE0": -54.1, "r²SCAN": -56.6, "PBEsol": -58.7}, {"member": "v_Ga, S = 1/2", "note": "on site 1 of Ga's 2 kinds (4 O at a mean 1.84 Å in the crystal) and site 2 of Ga's 2 kinds (6 O at a mean 2.00 Å in the crystal); another state is close; never the lowest charge", "HSE06": -46.1, "DD-PBE0": -45.5, "r²SCAN": -59.5, "PBEsol": -50.2}], "agreement": {"margin": 1.0, "all methods": {"on_each_member's_sign": {"agree": 7, "disagree": 0}, "on_each_pair's_order": {"agree": 17, "disagree": 3, "too_close_to_tell": 1}}, "DD-PBE0 against HSE06": {"on_each_member's_sign": {"agree": 7, "disagree": 0}, "on_each_pair's_order": {"agree": 20, "disagree": 0, "too_close_to_tell": 1}, "mean_difference": -0.299, "mean_absolute_difference_as_percent_of_the_mean_size": 1.5, "mean_absolute_difference_in_changes_between_members_as_percent_of_their_mean_size": 2.1}, "r²SCAN against HSE06": {"on_each_member's_sign": {"agree": 7, "disagree": 0}, "on_each_pair's_order": {"agree": 17, "disagree": 3, "too_close_to_tell": 1}, "mean_difference": 11.0, "mean_absolute_difference_as_percent_of_the_mean_size": 28.0, "mean_absolute_difference_in_changes_between_members_as_percent_of_their_mean_size": 45.1}, "PBEsol against HSE06": {"on_each_member's_sign": {"agree": 7, "disagree": 0}, "on_each_pair's_order": {"agree": 19, "disagree": 1, "too_close_to_tell": 1}, "mean_difference": 26.2, "mean_absolute_difference_as_percent_of_the_mean_size": 51.4, "mean_absolute_difference_in_changes_between_members_as_percent_of_their_mean_size": 80.4}}}, {"quantity": "the principal hyperfine coupling of ¹⁷O, for the shell and along the axis where it's largest in HSE06, in MHz", "methods_and_checks": ["These are calculated by DFT in VASP, in HSE06, a dielectric-dependent PBE0, r²SCAN and PBEsol, all at HSE06's static structure, with no spin–orbit coupling. Even in the hybrids, a small isotropic part can be off by tens of per cent or more for that reason, as each record's tests on radicals show. Each cell has one k-point. For the same spin density a coupling goes as 1/S. Against measured couplings, HSE06's median error in size was 7% for nuclei other than transition-metal guests' own, which passed our check, and 39% for those, which missed it: d³ and d⁵ ions were too small, and the d⁷ and d⁸ ions of Co, Ni and Cu too large."], "members": [{"member": "Be_Ga, S = 1/2", "note": "on site 1 of Ga's 2 kinds (4 O at a mean 1.84 Å in the crystal) and site 1 of Ga's 2 kinds (4 O at a mean 1.84 Å in the crystal)", "HSE06": -327.0, "DD-PBE0": -330.0, "r²SCAN": -362.0, "PBEsol": -242.0}, {"member": "Ca_Ga, S = 1/2", "note": "on site 1 of Ga's 2 kinds (4 O at a mean 1.84 Å in the crystal) and site 2 of Ga's 2 kinds (6 O at a mean 2.00 Å in the crystal)", "HSE06": -301.0, "DD-PBE0": -304.0, "r²SCAN": -329.0, "PBEsol": -218.0}, {"member": "Fe_Ga, S = 5/2", "note": "on site 1 of Ga's 2 kinds (4 O at a mean 1.84 Å in the crystal) and site 2 of Ga's 2 kinds (6 O at a mean 2.00 Å in the crystal)", "HSE06": -20.2, "DD-PBE0": -20.1, "r²SCAN": -22.3, "PBEsol": -20.9}, {"member": "Mg_Ga, S = 1/2", "note": "on site 1 of Ga's 2 kinds (4 O at a mean 1.84 Å in the crystal) and site 2 of Ga's 2 kinds (6 O at a mean 2.00 Å in the crystal)", "HSE06": -310.0, "DD-PBE0": -315.0, "r²SCAN": -324.0, "PBEsol": -204.0}, {"member": "Ti_Ga, S = 1/2", "note": "on site 1 of Ga's 2 kinds (4 O at a mean 1.84 Å in the crystal) and site 2 of Ga's 2 kinds (6 O at a mean 2.00 Å in the crystal); the PAW file's error in its metal's a is large", "HSE06": 7.73, "DD-PBE0": 7.62, "r²SCAN": 4.87, "PBEsol": 3.07}, {"member": "Zn_Ga, S = 1/2", "note": "on site 1 of Ga's 2 kinds (4 O at a mean 1.84 Å in the crystal) and site 2 of Ga's 2 kinds (6 O at a mean 2.00 Å in the crystal)", "HSE06": -320.0, "DD-PBE0": -322.0, "r²SCAN": -357.0, "PBEsol": -234.0}, {"member": "v_Ga, S = 1/2", "note": "on site 1 of Ga's 2 kinds (4 O at a mean 1.84 Å in the crystal) and site 2 of Ga's 2 kinds (6 O at a mean 2.00 Å in the crystal); another state is close; never the lowest charge", "HSE06": -226.0, "DD-PBE0": -228.0, "r²SCAN": -243.0, "PBEsol": -179.0}], "agreement": {"margin": 1.0, "all methods": {"on_each_member's_sign": {"agree": 7, "disagree": 0}, "on_each_pair's_order": {"agree": 20, "disagree": 1}}, "DD-PBE0 against HSE06": {"on_each_member's_sign": {"agree": 7, "disagree": 0}, "on_each_pair's_order": {"agree": 21, "disagree": 0}, "mean_difference": -2.14, "mean_absolute_difference_as_percent_of_the_mean_size": 1.0, "mean_absolute_difference_in_changes_between_members_as_percent_of_their_mean_size": 1.3}, "r²SCAN against HSE06": {"on_each_member's_sign": {"agree": 7, "disagree": 0}, "on_each_pair's_order": {"agree": 20, "disagree": 1}, "mean_difference": -19.4, "mean_absolute_difference_as_percent_of_the_mean_size": 9.0, "mean_absolute_difference_in_changes_between_members_as_percent_of_their_mean_size": 10.8}, "PBEsol against HSE06": {"on_each_member's_sign": {"agree": 7, "disagree": 0}, "on_each_pair's_order": {"agree": 20, "disagree": 1}, "mean_difference": 57.4, "mean_absolute_difference_as_percent_of_the_mean_size": 27.3, "mean_absolute_difference_in_changes_between_members_as_percent_of_their_mean_size": 32.2}}}]}